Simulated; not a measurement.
{"series": "Selective deposition: Hf(NMe₂)₄ [tetrakis(dimethylamido)hafnium] on a layer of Si(nPr)(OMe)₃ [trimethoxy(propyl)silane] on each surface", "what_changes": "the surface", "about": "These values are gathered from the members' own records, and the series may have further members that aren't given here. A pair of members is compared in the methods that have both. The methods disagree on it if two put it in opposite orders, each by more than any stated margin, and it's otherwise too close to tell if one is within that margin. Signs are counted likewise. A percentage is null where the mean size is within the margin. Agreement between methods doesn't show that they're right.", "quantities": [{"quantity": "the whole precursor's adsorption energy on the full layer, in eV", "methods_and_checks": ["Plane-wave PAW DFT on slabs in the DFT code. Learned potentials proposed the structures, r²SCAN+rVV10 converged them, and any other method is a single point on those. Energies have no zero-point terms. Each member has the fastest of its searched reactions, by transition-state theory at 250 °C and 10 Pa, so the sort can change along the series. A product can fall back until its by-product leaves, or until a further step uses it up, which is assumed to take a second. An H atom that splits off an arriving molecule on a metal is assumed not to return. The layer is one packing in a small periodic cell, on an ideal slab, and a missing molecule repeats in every cell. A real layer has a range of gaps, and boundaries and dirt, and can spread aside to make room. A co-reactant can also change it, as by hydrolysing a silane's remaining ligands. So these numbers don't say whether a real film grows. No barrier in a layer has been checked against a measurement. Forty cases on layers were searched again, from another seed and with twice the effort. In r²SCAN+rVV10, 76 bound states moved by 0.06 eV on average (5% of the binding), and three were lower by 0.2 to 0.9 eV. 126 reactions' tops moved by 0.15 eV (13% of their mean distance from the gas's level): 12 were lower by 0.2 to 1.3 eV, and 14 higher by 0.2 to 1.0. So the fastest rate at 250 °C moved over a hundredfold on 17 of 75 faces. Both searches share their potentials and their rules for sites, and can miss the same path. These are calculated steps on ideal slabs, and no forecast of whether or where a film grows, even where the methods agree. A rule that we built on such steps called 22 of 50 published cases of selective deposition rightly (44%), where always saying “no selectivity” gets 25."], "members": [{"member": "TiN(111), with a full layer of O in the places of the next N, and H on one O in three", "note": "Our oxidised TiN ends in a closed, ordered layer, in which each O is bonded to three Ti, with no terminal OH or open Ti. In r²SCAN+rVV10 at 250 °C, eight inhibitors reacted 3 to 26 decades more slowly on it than on our amorphous TiO₂, so a real, disordered oxide on TiN may be far more reactive.", "r²SCAN+rVV10": -0.99, "rev-vdW-DF2": -0.8, "optB88-vdW": -1.22}, {"member": "amorphous Ta₂O₅ with 4.7 OH per nm²", "r²SCAN+rVV10": -0.9, "rev-vdW-DF2": -0.79, "optB88-vdW": -1.19, "HSE06-D3(BJ)": -0.99, "ωB97M-V": -0.98}, {"member": "amorphous TiO₂ with 4.1 OH per nm²", "r²SCAN+rVV10": -0.89, "rev-vdW-DF2": -0.8, "optB88-vdW": -1.22, "HSE06-D3(BJ)": -0.96}, {"member": "amorphous WO₃ with 4.1 OH per nm² (a model of tungsten's native oxide)", "r²SCAN+rVV10": -0.65, "rev-vdW-DF2": -0.4, "optB88-vdW": -0.81, "HSE06-D3(BJ)": -0.62}, {"member": "bare C54-TiSi₂(001)", "r²SCAN+rVV10": -0.79, "rev-vdW-DF2": -0.67, "optB88-vdW": -1.02}, {"member": "bare Co(0001)", "r²SCAN+rVV10": -1.07, "rev-vdW-DF2": -0.91, "optB88-vdW": -1.27}, {"member": "bare Mo(110)", "r²SCAN+rVV10": -0.79, "rev-vdW-DF2": -0.65, "optB88-vdW": -0.98}, {"member": "bare Pt(111)", "r²SCAN+rVV10": -0.96, "rev-vdW-DF2": -0.6, "optB88-vdW": -1.01}, {"member": "bare Ru(0001)", "r²SCAN+rVV10": -0.79, "rev-vdW-DF2": -0.64, "optB88-vdW": -0.96}, {"member": "bare TiN(100)", "r²SCAN+rVV10": -0.71, "rev-vdW-DF2": -0.55, "optB88-vdW": -0.87}, {"member": "bare W(110)", "r²SCAN+rVV10": -0.89, "rev-vdW-DF2": -0.74, "optB88-vdW": -1.1}, {"member": "bare cubic TaN(100), distorted", "note": "Our TaN(100) has only three planes, which may be too few. ", "r²SCAN+rVV10": -0.89, "rev-vdW-DF2": -0.64, "optB88-vdW": -1.01}, {"member": "hydroxylated monoclinic ZrO₂(-111), with 4.5 bridging OH per nm²", "r²SCAN+rVV10": -0.67, "rev-vdW-DF2": -0.53, "optB88-vdW": -0.8, "HSE06-D3(BJ)": -0.76, "ωB97M-V": -0.74}]}, {"quantity": "the energy of the fastest reaction's top on the full layer, from the reactants, in eV"}, {"quantity": "the whole precursor's adsorption energy on the layer with one molecule missing, in eV", "methods_and_checks": ["Plane-wave PAW DFT on slabs in the DFT code. Learned potentials proposed the structures, r²SCAN+rVV10 converged them, and any other method is a single point on those. Energies have no zero-point terms. Each member has the fastest of its searched reactions, by transition-state theory at 250 °C and 10 Pa, so the sort can change along the series. A product can fall back until its by-product leaves, or until a further step uses it up, which is assumed to take a second. An H atom that splits off an arriving molecule on a metal is assumed not to return. The layer is one packing in a small periodic cell, on an ideal slab, and a missing molecule repeats in every cell. A real layer has a range of gaps, and boundaries and dirt, and can spread aside to make room. A co-reactant can also change it, as by hydrolysing a silane's remaining ligands. So these numbers don't say whether a real film grows. No barrier in a layer has been checked against a measurement. Forty cases on layers were searched again, from another seed and with twice the effort. In r²SCAN+rVV10, 76 bound states moved by 0.06 eV on average (5% of the binding), and three were lower by 0.2 to 0.9 eV. 126 reactions' tops moved by 0.15 eV (13% of their mean distance from the gas's level): 12 were lower by 0.2 to 1.3 eV, and 14 higher by 0.2 to 1.0. So the fastest rate at 250 °C moved over a hundredfold on 17 of 75 faces. Both searches share their potentials and their rules for sites, and can miss the same path. These are calculated steps on ideal slabs, and no forecast of whether or where a film grows, even where the methods agree. A rule that we built on such steps called 22 of 50 published cases of selective deposition rightly (44%), where always saying “no selectivity” gets 25."], "members": [{"member": "TiN(111), with a full layer of O in the places of the next N, and H on one O in three", "note": "Our oxidised TiN ends in a closed, ordered layer, in which each O is bonded to three Ti, with no terminal OH or open Ti. In r²SCAN+rVV10 at 250 °C, eight inhibitors reacted 3 to 26 decades more slowly on it than on our amorphous TiO₂, so a real, disordered oxide on TiN may be far more reactive.", "r²SCAN+rVV10": -1.02, "rev-vdW-DF2": -0.9, "optB88-vdW": -1.3}, {"member": "amorphous Ta₂O₅ with 4.7 OH per nm²", "note": "No sound bound state of the whole precursor was found, but a pose reacted as DFT relaxed it."}, {"member": "amorphous TiO₂ with 4.1 OH per nm²", "r²SCAN+rVV10": -0.92, "rev-vdW-DF2": -0.87, "optB88-vdW": -1.26, "HSE06-D3(BJ)": -1.09}, {"member": "amorphous WO₃ with 4.1 OH per nm² (a model of tungsten's native oxide)", "r²SCAN+rVV10": -1.08, "rev-vdW-DF2": -1.01, "optB88-vdW": -1.42, "HSE06-D3(BJ)": -1.13}, {"member": "bare C54-TiSi₂(001)", "r²SCAN+rVV10": -3.47, "rev-vdW-DF2": -3.2, "optB88-vdW": -3.44}, {"member": "bare Co(0001)", "r²SCAN+rVV10": -2.38, "rev-vdW-DF2": -2.01, "optB88-vdW": -2.31}, {"member": "bare Mo(110)", "r²SCAN+rVV10": -0.94, "rev-vdW-DF2": -0.59, "optB88-vdW": -0.89}, {"member": "bare Pt(111)", "r²SCAN+rVV10": -3.52, "rev-vdW-DF2": -2.73, "optB88-vdW": -3.09}, {"member": "bare Ru(0001)", "r²SCAN+rVV10": -2.05, "rev-vdW-DF2": -1.42, "optB88-vdW": -1.62}, {"member": "bare TiN(100)", "r²SCAN+rVV10": -1.1, "rev-vdW-DF2": -0.9, "optB88-vdW": -1.28}, {"member": "bare W(110)", "r²SCAN+rVV10": -1.97, "rev-vdW-DF2": -1.56, "optB88-vdW": -1.9}, {"member": "bare cubic TaN(100), distorted", "note": "Our TaN(100) has only three planes, which may be too few. ", "r²SCAN+rVV10": -3.11, "rev-vdW-DF2": -2.51, "optB88-vdW": -2.71}, {"member": "hydroxylated monoclinic ZrO₂(-111), with 4.5 bridging OH per nm²", "r²SCAN+rVV10": -2.36, "rev-vdW-DF2": -1.63, "optB88-vdW": -2.18, "HSE06-D3(BJ)": -2.45, "ωB97M-V": -2.82}]}, {"quantity": "the energy of the fastest reaction's top on the layer with one molecule missing, from the reactants, in eV"}]}